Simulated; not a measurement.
{"formula": "RaSrF4", "space_group": "I4_1/amd", "property": "Bader charges", "method": {"name": "r²SCAN, with Bader's analysis of the density", "program": "our DFT code", "known_error": "In our tests on over 100 crystals, our DFT code's and VASP's mean charges of an element differed by 0.01 e in the median, and by about 0.3 e at most, in perchlorates, where our DFT code's match a calculation with all the electrons."}, "notes": ["A Bader charge is not an oxidation state: in a salt it's usually smaller, and in an alloy it also counts how the atoms share the space.", "Our own script averages the atoms' charges, and gives any maximum of the density on a bond between two like atoms of a non-metal or metalloid to those atoms.", "The values leave out spin–orbit coupling.", "The remaining notes are on the crystal's structure and ground state.", "Nearly all the compounds of Ra from which the hull is built are copies of like elements' compounds, so a missing competing phase is likelier than usual.", "The gap of a halide in r²SCAN is typically 25 to 35% too narrow, by our tests.", "With spin–orbit coupling a gap in r²SCAN is usually too narrow, so it needn't be nearer the real one than the gap without."], "structure": {"origin_choice": 2, "cell": {"a": 6.13, "c": 12.035}, "sites": [["Ra", "4a", 0, 0.75, 0.125], ["Sr", "4b", 0, 0.25, 0.375], ["F", "16f", 0.2742, 0, 0]], "relaxed_in": "r²SCAN", "starting_structure": "a guess, made by putting other elements into another crystal's structure, with its cell estimated from like compounds, by learned potentials and a fit to DFT's volumes"}, "values": {"mean_charges_e": {"Ra": 1.74, "Sr": 1.73, "F": -0.87}, "mean_basin_volumes_Å3": {"Ra": 27.5, "Sr": 17.1, "F": 16.4}}, "ground_state": {"method": "r²SCAN", "program": "our DFT code", "energy_above_hull_meV_per_atom": 28, "magnetic_order": "none"}, "notes_on_the_results": {"notes": ["The basins leave out 3% of the cell, where the density is under 0.001 electrons per bohr³."]}, "run_times": {"this_property": ["Our DFT code, r²SCAN single point with Bader charges (12 atoms, 200 k-points): 20 s on 4 vCPUs (Intel Xeon)."]}}